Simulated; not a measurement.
{"series": "Pairs of F on a site of O with a defect on a site of O in bixbyite Sc2O3, at the charge 0", "what_changes": "the partner", "about": "These values are gathered from the members' own records, and the series may have further members that aren't given here. A pair of members is compared in the methods that have both. The methods disagree on it if two put it in opposite orders, each by more than any stated margin, and it's otherwise too close to tell if one is within that margin. Signs are counted likewise. A percentage is null where the mean size is within the margin. Agreement between methods doesn't show that they're right.", "quantities": [{"quantity": "the relaxation volume, in Å³", "methods_and_checks": ["Plane-wave PAW DFT, from supercells' stresses, with each method on its own lattice. Against measurements, and as a share of their mean size, HSE06 missed the volumes of 12 dopants in Si, Ge, GaAs and diamond by 20% on average, the pressure shifts of 16 levels in Si, Ge, GaAs and InP by 19%, and the traceless dipoles of 6 defects in Si and diamond by 26%, with every clear sign right. Most of those levels' shifts are largely the band's own. No other host was checked, and so no oxide or nitride."], "members": [{"member": "F on a site of O", "HSE06": 5.3, "DD-r²SCAN": 4.9, "r²SCAN": 5.1}, {"member": "N on a site of O", "HSE06": 3.5, "DD-r²SCAN": 3.3, "r²SCAN": 3.4}, {"member": "a vacancy of O", "HSE06": 2.7, "DD-r²SCAN": 2.5, "r²SCAN": 2.6}], "agreement": {"margin": 0.7, "all methods": {"on_each_member's_sign": {"agree": 3, "disagree": 0}, "on_each_pair's_order": {"agree": 3, "disagree": 0}}, "DD-r²SCAN against HSE06": {"on_each_member's_sign": {"agree": 3, "disagree": 0}, "on_each_pair's_order": {"agree": 3, "disagree": 0}, "mean_difference": -0.267, "mean_absolute_difference_as_percent_of_the_mean_size": 7.0, "mean_absolute_difference_in_changes_between_members_as_percent_of_their_mean_size": 7.7}, "r²SCAN against HSE06": {"on_each_member's_sign": {"agree": 3, "disagree": 0}, "on_each_pair's_order": {"agree": 3, "disagree": 0}, "mean_difference": -0.133, "mean_absolute_difference_as_percent_of_the_mean_size": 3.5, "mean_absolute_difference_in_changes_between_members_as_percent_of_their_mean_size": 3.8}}}]}